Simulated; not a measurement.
{"formula": "FrPbF3", "space_group": "R3c", "property": "electric field gradients and quadrupole couplings", "method": {"name": "r²SCAN", "program": "dft", "known_error": "In our tests on 74 crystals, 83 quadrupole couplings of various elements lay typically 10% from the measured ones, and within 25% four times in five, though small ones can be far off."}, "notes": ["The gradients are for atoms at rest. Vzz is the tensor's principal value of largest size.", "Spin–orbit coupling is left out, which can move the gradients at and beside Pb. In our tests it moved some heavy elements' by next to nothing, and Bi's in Bi₂Se₃ by over half.", "We haven't compared a gradient at Fr and Pb with measurement, so the known error doesn't cover it.", "The remaining notes are on the crystal's structure and ground state.", "Nearly all the compounds of Fr from which the hull is built are copies of like elements' compounds, so a missing competing phase is likelier than usual.", "Without spin–orbit coupling, the gap in r²SCAN of a halide of Tl or Pb is typically about 10% too narrow.", "With spin–orbit coupling a gap in r²SCAN is usually too narrow, so it needn't be nearer the real one than the gap without."], "structure": {"cell": {"a": 6.931, "c": 16.369}, "sites": [["Fr", "6a", 0, 0, 0], ["Pb", "6a", 0, 0, 0.2488], ["F", "18b", 0.0332, 0.4797, 0.005]], "relaxed_in": "r²SCAN", "starting_structure": "a guess, made by putting other elements into another crystal's structure, with its cell estimated from like compounds, by learned potentials and a fit to DFT's volumes"}, "values": {"sites": {"Fr": {"Vzz_1e21_V_per_m2": -0.33, "asymmetry": 0.0}, "Pb": {"Vzz_1e21_V_per_m2": -7.83, "asymmetry": 0.0}, "F": {"Vzz_1e21_V_per_m2": 4.71, "asymmetry": 0.04, "Vzz_axis": "towards a neighbouring Pb"}}}, "ground_state": {"method": "r²SCAN", "program": "dft", "energy_above_hull_meV_per_atom": 0, "magnetic_order": "none"}, "notes_on_the_results": {"notes": ["Among the atoms of F, Vzz lies along 6 different directions.", "By Löwdin's projections, F's p orbital along the axis of Vzz holds 1.82 electrons, and the two across it 1.94 each on average. These counts move charge from anions to cations, so they compare only between sites with like neighbours, and to about 0.03 electron. In our tests an imbalance of under 0.2 electron followed the gradient poorly."]}, "run_times": {"this_property": ["r²SCAN single point with electric field gradients (10 atoms, 243 k-points): 28 s on 4 vCPUs (Intel Xeon).", "r²SCAN single point (10 atoms, 243 k-points): 42 s on 4 vCPUs (Intel Xeon).", "Together these used 4.7 vCPU-minutes."]}}